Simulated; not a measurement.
{"what": "One Ar atom of 25 eV hits β-Si₃N₄(0001) with 6.0 NH₂ and 6.0 NH per nm², after 4.0 exchanges per nm² of NH₂ for F, along the normal, as an ion from a plasma would", "aimed_at": "point 1 of an evenly scattered sequence", "series": "Other records change one of the energy, the projectile, the angle, the aim and the surface.", "method": "Born–Oppenheimer dynamics on r²SCAN forces from plane-wave PAW DFT in VASP, at a cutoff of 400 eV, with the PAW files Si_GW, N_GW_new, H_GW, F_GW_new and Ar_GW, the Γ point, Gaussian smearing of 0.08 eV and no dipole correction. Our script moved the atoms by velocity Verlet, with a varying time step. The slab was relaxed in r²SCAN, to forces of 0.03 eV/Å, and starts at rest, with no thermal or zero-point motion. The Ar arrives as a neutral atom with 25 eV far from the surface, and stands for an ion that has been neutralised on its way in. The atoms at the slab's back are on weak springs, with friction and a mass of at least 16 daltons, so that they take up the shock as a deep solid would. Atoms over 4.9 Å to the side of the first contact have a weaker friction, which takes up what would have spread sideways, unless the projectile has touched them or they're off their sites. Spin-polarised states are tried as atoms come loose. They're also tried every 70 steps while a bond is broken. If a trial's state is lower, and the atom or group that gains the moment is loose, that gets the difference back as motion, having been pulled back by too high a state. Otherwise the difference is lost. Whatever comes clear of the slab is taken out of the cell, and its energy is corrected for the rest of its way by calculating it and the slab apart. The run ends 60 fs after the last atom had 1 eV or was on its way out, or at a limit of time or steps. It goes on for up to 510 fs after the hardest collision while a halogen, or a projectile heavier than He, is driven in and most of the energy is potential, since it may then rebound. If a bond has changed, an atom other than H is over 2 Å from its place, or the slab has gained or lost an atom, it's then relaxed with its back held, which is a sudden quench.", "surface": "The slab was cut from the bulk crystal, with five atomic planes. Its lowest layers are held at the bulk's places, and their cut bonds are capped with H. Its top was annealed with the learned potential PET-MAD-S 1.6, and r²SCAN+rVV10 then chose among several forms. The crystal's own narrow channels run straight through the slab, to its held back. The modified layer is the lowest of 7,207 structures that a search on learned potentials tried, of which r²SCAN+rVV10 in our DFT code relaxed and ranked the best. It needn't be the form that a plasma leaves. The cell is Si₄₅N₆₃F₆H₃₃, over 150 Å², and 9.3 Å thick. Here only 60 atoms count as its back, and the rest are free. Before the impact, as judged by distance, 6 of the cell's 6 F atoms are already bonded to the host (as 6 SiF).", "known_errors": "This is one trajectory, and no yield or mean. The first collision changes smoothly with the aim and the energy, but what leaves and what damage stays can change wholly with a shift of a few tenths of an Å, as a real surface's vibrations would bring. The surface is undamaged, where one under a plasma is soon disordered. The electrons stay in their ground state, so an ion's neutralisation energy and any heating of the electrons are left out. Along the part of its path that lies no more than 1 Å outside the slab, Lindhard and Scharff's formula puts the projectile's loss to them at 1.5 eV (6% of its energy), which is only a rough guide for so slow an atom, and ignores the slab's gap, which should lessen it. The usual cells' sizes and frictions were tested with the learned potential NEP89 and a ZBL repulsion, on 780 impacts of Ar at 25 to 75 eV on 13 surfaces, against cells of about 800 to 1,500 atoms, which for the amorphous ones were wider but no deeper. The projectile's fate was the same in 97%, and the energy that it kept differed by a mean 0.4% of the impact's. Where either cell lost an atom off its top, both lost as many in about 70%. The counts of broken bonds differed by 28% of their mean. This sort of impact hasn't been checked against measurements.", "depths": "Depths count down from the host's top, which is the highest atom of its own elements in the slab at rest, outside any loose molecule, and are negative above that. Bonds are judged by distance.", "first_atoms_near_the_line_of_flight_in_r²SCAN": [{"atom": "F", "depth_Å": 0.18, "off_the_line_by_Å": 1.43, "bonded_to": "1 Si", "its_shortest_bond_Å": 1.61, "Bader_charge_e": -0.86}, {"atom": "H", "depth_Å": 0.8, "off_the_line_by_Å": 1.64, "bonded_to": "1 N", "its_shortest_bond_Å": 1.03, "Bader_charge_e": 0.49}, {"atom": "Si", "depth_Å": 1.48, "off_the_line_by_Å": 0.91, "bonded_to": "3 N and 1 F", "its_shortest_bond_Å": 1.61, "Bader_charge_e": 3.13}, {"atom": "N", "depth_Å": 1.49, "off_the_line_by_Å": 0.96, "bonded_to": "2 Si and 1 H", "its_shortest_bond_Å": 1.03, "Bader_charge_e": -2.03}], "outcome_in_r²SCAN": "The Ar is reflected, and keeps 2.69 eV (10.8% of its energy). Nothing else leaves within 299 fs. No bond is left broken or new.", "the_trajectory_in_r²SCAN": {"fs": 299, "steps": 273, "the_projectile's_greatest_depth_Å": 0.52, "its_closest_approaches_Å": {"F": 1.84, "H": 1.88, "N": 1.8, "Si": 1.82}, "what_came_clear": [{"what": "Ar", "through": "the top", "clear_after_fs": 239, "kinetic_energy_far_away_eV": 2.69, "degrees_from_the_normal": 20, "turned_by_degrees": 160, "cost_of_the_rest_of_its_way_when_taken_out_eV": 0.02}], "greatest_kinetic_energy_of_one_of_the_slab's_atoms_eV": {"Si": {"in_the_trajectory": 2.92, "from_a_head-on_collision_of_two_free_atoms": 24.24}, "N": {"in_the_trajectory": 4.15, "from_a_head-on_collision_of_two_free_atoms": 19.22}, "H": {"in_the_trajectory": 1.09, "from_a_head-on_collision_of_two_free_atoms": 2.4}, "F": {"in_the_trajectory": 4.27, "from_a_head-on_collision_of_two_free_atoms": 21.84}}, "where_the_energy_is_at_the_end_eV": {"the_motion_of_all_that_left": 2.69, "the_motion_of_all_that_stayed": 5.06, "potential_energy": 6.01, "taken_up_by_friction": 11.64, "lost_by_the_total's_error": -0.41}, "some_steps": {"columns": ["fs", "the projectile's depth, Å", "its kinetic energy, eV", "its nearest atom, Å", "the slab's kinetic energy, eV", "the potential energy, eV"], "rows": [[1.2, -2.7, 25.03, "F 3.22", 0.0, -0.03], [7.1, -2.05, 24.9, "F 2.65", 0.0, 0.09], [13.0, -1.4, 23.86, "F 2.16", 0.03, 1.07], [19.0, -0.78, 20.0, "F 1.86", 0.75, 4.21], [26.9, -0.1, 11.75, "N 1.89", 4.77, 8.43], [31.4, 0.18, 6.11, "N 1.80", 7.44, 11.42], [41.9, 0.47, 1.4, "Si 2.02", 11.78, 11.78], [64.4, 0.5, 1.48, "H 2.45", 6.01, 16.78], [120.1, 0.3, 1.04, "H 2.47", 8.14, 12.73], [165.5, -0.55, 1.93, "H 2.15", 10.19, 7.62], [202.3, -1.71, 2.67, "F 2.93", 6.31, 8.8], [237.0, -2.89, 2.71, "H 3.42", 7.09, 6.46], [277.3, null, null, null, 6.48, 5.42]]}}, "the_hardest_collision": {"about": "The step with the greatest force on the projectile, before anything had left. Its potential energy counts from the slab at rest and the projectile far away, and is a single point in each method on r²SCAN's structures.", "fs": 31.4, "depth_Å": 0.18, "nearest_atom": "N", "distance_Å": 1.8, "r²SCAN_force_eV_per_Å": 22.1, "the_projectile's_kinetic_energy_eV": 6.11, "potential_energy_eV": {"r²SCAN": 11.42, "r²SCAN+rVV10": 11.23, "PBEsol": 10.82, "RPBE": 12.11}, "the_methods'_spread": "1.29 eV, which is 5% of the impact's energy"}, "starting_structure": {"about": "36 atoms at and beneath the first contact, relaxed in r²SCAN. All places are in Cartesian Å, with x and y from the aim, and z from the host's top. The line of flight crosses x = y = 0 at z = 2.82.", "cell": [[-6.579, 11.395, 0.0], [-6.579, -11.395, 0.0], [0.0, 0.0, 23.3]], "r²SCAN_gap_on_these_k-points_eV": 4.67, "atoms": ["H 2.48 -1.41 0.83", "H 0.80 3.56 0.83", "H 0.42 2.04 0.21", "H 3.98 -0.98 0.21", "N 0.79 2.97 0.00", "N 3.00 -1.13 0.00", "F -3.55 2.60 -0.17", "F -1.10 -0.92 -0.18", "H -3.28 -0.27 -0.64", "H -1.91 -3.42 -0.64", "H -1.96 4.12 -0.65", "H 1.58 0.45 -0.80", "H 2.87 3.40 -0.80", "N 0.89 -2.24 -1.31", "Si 0.22 3.75 -1.42", "Si 2.61 -2.02 -1.42", "Si -0.15 -0.90 -1.48", "Si 0.24 -3.82 -1.47", "Si -4.02 1.79 -1.47", "N 0.82 0.49 -1.49", "N -3.28 0.26 -1.51", "N -1.45 -3.69 -1.51", "N -1.48 3.92 -1.52", "N 3.07 1.56 -2.77", "N -3.50 -2.24 -2.77", "Si 1.35 1.36 -2.88", "Si -2.82 -0.65 -2.88", "Si 4.10 0.16 -2.88", "N 0.66 2.94 -2.89", "N 3.08 -1.23 -2.90", "N -1.10 -0.85 -2.91", "N 0.88 -2.24 -4.34", "N -3.27 0.17 -4.35", "N 0.86 0.56 -4.35", "Si 2.60 -2.04 -4.35", "Si -0.15 -0.85 -4.36"]}, "run_times": ["r²SCAN relaxation in VASP (147 atoms): 675 s on 32 vCPUs (AMD EPYC).", "single points of a free atom or molecule in VASP, in several spin states (r²SCAN) (1 atoms): 32 s on 16 vCPUs (AMD EPYC).", "a leg of a r²SCAN trajectory in VASP, 2 runs (148 atoms): 4,327 to 7,242 s each on 32 vCPUs (AMD EPYC).", "single points in VASP (r²SCAN, r²SCAN+rVV10, PBEsol, RPBE), 2 runs (147 to 148 atoms): 163 to 275 s each on 32 vCPUs (AMD EPYC).", "single points of a free atom or molecule in VASP, in several spin states (r²SCAN, r²SCAN+rVV10, PBEsol, RPBE) (1 atoms): 54 s on 16 vCPUs (AMD EPYC).", "r²SCAN single point in VASP, with Bader's charges by critic2 (147 atoms): 361 s on 32 vCPUs (AMD EPYC)."]}